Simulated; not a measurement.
{"formula": "Li2CaAt4", "space_group": "C2/m", "property": "relaxed structure and formation energy", "method": {"name": "r²SCAN+rVV10", "program": "our DFT code", "known_error": "On compounds with a large volume per atom in our tests, it missed measured formation enthalpies by 0.06 eV per atom and volumes by 1.7% on average."}, "notes": ["A learned potential took the relaxation's first steps, and DFT finished it. No distortion of lower symmetry was looked for, except any that an order of spins or orbitals brings, so the crystal may be unstable against one.", "The values with spin–orbit coupling rest on a further run, with no atom moved. All the others leave it out. In our tests on six compounds, our DFT code and VASP differed by 0.01 eV per atom on average in the coupling's effect on the formation energy.", "The hull is built from a list of measured and predicted phases of these elements, in the same method. Most of those were relaxed by a learned potential and then loosely by DFT, which in a few left the potential's cell as it was.", "A label such as At1 counts that element's sites, in the structure's order.", "The formation energy is relative to bcc Li, fcc Ca and solid At₂ (a calculated form, as the solid has never been made).", "Nearly all the compounds of At from which the hull is built are copies of like elements' compounds, so a missing competing phase is likelier than usual.", "Spin–orbit coupling, left out unless a result names it, is strong in At. In our r²SCAN tests it raised four astatides' formation energies by 0.2 eV per At atom, lowered KAtF₄'s by as much, and narrowed the astatides' gaps by up to 0.9 eV.", "Astatine has no stable isotope, so this crystal is radioactive.", "The gap in r²SCAN+rVV10 is typically 20 to 30% too narrow, by our tests.", "With spin–orbit coupling a gap in r²SCAN+rVV10 is usually too narrow, so it needn't be nearer the real one than the gap without."], "caution": "Some of these results are doubtful; see the notes after them.", "structure": {"cell": {"a": 16.214, "b": 4.505, "c": 7.605, "beta": 115.75}, "sites": [["Li", "4i", 0.2667, 0, 0.3158], ["Ca", "2a", 0, 0, 0], ["At", "4i", 0.1236, 0, 0.4601], ["At", "4i", 0.3651, 0, 0.0315]], "relaxed_in": "r²SCAN+rVV10", "before_relaxation": {"source": "a guess, made by putting other elements into another crystal's structure, with its cell estimated from like compounds, by learned potentials and a fit to DFT's volumes", "space_group": "C2/m", "cell": {"a": 15.149, "b": 4.692, "c": 7.952, "beta": 103}, "sites": [["Li", "4i", 0.318, 0, 0.4016], ["Ca", "2a", 0, 0, 0], ["At", "4i", 0.1237, 0, 0.3963], ["At", "4i", 0.3694, 0, 0.0803]]}}, "values": {"formation_energy_eV_per_atom": -1.307, "energy_above_hull_meV_per_atom": 26, "band_gap_eV": 3.39, "gap_is_direct": true, "least_direct_gap_eV": 3.39, "density_g_per_cm3": 5.93, "volume_Å3_per_atom": 35.74, "magnetic_order": "none", "formation_energy_with_spin_orbit_eV_per_atom": -1.177, "band_gap_with_spin_orbit_eV": 2.53, "least_direct_gap_with_spin_orbit_eV": 2.53, "dimensions_of_bonding": 3, "is_polar": false, "nearest_neighbours_Å": {"Li–At": 2.92, "Ca–At": 3.19}, "neighbours": {"Li": "6 At at 2.92 to 3.42 Å [LiAt₆ octahedron, uneven bonds, angles 79 to 101°]", "Ca": "6 At (2 at 3.19 and 4 at 3.22 Å) [CaAt₆ octahedron]", "At1": "3 Li (2 at 2.92 and 1 at 2.97 Å) and 1 Ca at 3.19 Å", "At2": "3 Li (1 at 3.20 and 2 at 3.42 Å) and 2 Ca at 3.22 Å"}, "shortest_distances_of_other_pairs_Å": {"Li–Li": 3.81, "Li–Ca": 3.93}, "lowest_mixture_of_other_formulas": [{"formula": "LiAt", "space_group": "P6_3/mmc", "share_of_atoms": 0.571, "formation_energy_eV_per_atom": -1.147, "structure_is_by_analogy": true}, {"formula": "CaAt2", "space_group": "P-3m1", "share_of_atoms": 0.429, "formation_energy_eV_per_atom": -1.583, "structure_is_by_analogy": true}], "energy_above_that_mixture_meV_per_atom": 26}, "notes_on_the_results": {"notes": ["The crystal's relaxation moved far from the starting structure.", "The crystal's relaxation began from a learned potential's guess, far from the starting structure, from which it couldn't be completed.", "Another structure of this formula, one built by analogy with a form of Li₂CaI₄, in space group C2/m too but with its atoms arranged differently, lies 8 meV per atom above the crystal.", "No moments survive from a start with parallel spins.", "The band gap is direct, at Γ."]}, "run_times": {"relaxation_and_ground_state": ["The learned potential PET-MAD, first guess at the structure, which DFT may not use (7 atoms): 17 s on 4 vCPUs (AMD EPYC).", "Our DFT code, r²SCAN+rVV10 single point, 3 runs (7 atoms): from 24 s (24 k-points) to 60 s (36 k-points, spin-polarised) on 4 vCPUs (Intel Xeon), summing to 2.4 min.", "Our DFT code, r²SCAN+rVV10 relaxation, unconverged, 2 runs (7 atoms, 30 steps): 8.8 min (45 k-points) and 9.5 min (36 k-points) on 4 vCPUs (Intel Xeon).", "Our DFT code, r²SCAN+rVV10 relaxation, unconverged, 2 runs (7 atoms, 144 k-points): 5.7 min (30 steps) and 9.5 min (40 steps) on 16 vCPUs (Intel Xeon).", "Our DFT code, r²SCAN+rVV10 relaxation, 3 runs (7 atoms): from 47 s (45 k-points, 2 steps) to 71 s (24 k-points, 4 steps) on 4 vCPUs (Intel Xeon), summing to 3.1 min.", "Our DFT code, r²SCAN+rVV10 relaxation (7 atoms, 160 k-points, 14 steps): 2.7 min on 16 vCPUs (Intel Xeon).", "Our DFT code, r²SCAN+rVV10 single point with band energies (7 atoms, 45 k-points, bands at 104 k-points): 13 s on 16 vCPUs (Intel Xeon).", "Our DFT code, r²SCAN+rVV10 single point with band energies (7 atoms, 45 k-points, bands at 5 k-points): 23 s on 4 vCPUs (Intel Xeon).", "Our DFT code, r²SCAN+rVV10+SOC single point with band energies, 2 runs (7 atoms, 24 k-points): 31 s (bands at 10 k-points) and 4.8 min (with a search for the band edges over many further k-points) on 16 vCPUs (Intel Xeon).", "Together these used 7.9 vCPU-hours."]}}